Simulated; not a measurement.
{"material": "amorphous Si₅₈Y₃₇Ti₅ oxynitride with 12% N", "family": "silicate, aluminate and oxynitride glasses", "design": {"Al": 0, "Mg": 0, "Sr": 0, "La": 0, "Y": 37, "Sc": 0, "Ta": 0, "Ti": 5, "nitrogen": 12}, "nominal_atomic_percent": {"Si": 21.38, "Y": 13.64, "Ti": 1.84, "O": 55.55, "N": 7.58}, "method": "One small cell of this glass, which a learned potential quenched from the melt. r²SCAN in the DFT code relaxed the atoms without spin, in a cell whose volume the potential had set, and HSE06 was run on the result. A gap lies between a cell's highest filled and lowest empty levels at Γ, so tail and defect states count. The formation energy is from the elements' crystals and O₂ and N₂ molecules, with no correction. The quench is many orders of magnitude faster than any real melt's, and the glass has no hydrogen or pores, so a deposited film may be denser or lighter. This composition may crystallise, unmix or lose nitrogen when it is really melted.", "check_against_measurements": "None of these values has been checked against measurements.", "atoms_in_the_cell": {"N": 6, "O": 44, "Si": 17, "Ti": 2, "Y": 10}, "shows_crystalline_order": false, "formation_energy_ev_per_atom": -2.994, "r2scan_gap_ev": 2.777, "hse06_gap_ev": 3.977, "relaxation": {"converged": true, "steps": 10, "energy_change_ev": -0.131, "largest_force_left_ev_per_angstrom": 0.016}, "structure_from_the_learned_potential": {"cubic_cell_side_angstrom": 10.191, "positions_angstrom": {"N": [[3.497, 9.012, 0.713], [6.864, 2.605, 6.357], [0.237, 0.144, 7.812], [5.735, 4.788, 7.779], [4.452, 6.455, 9.661], [2.07, 2.642, 5.511]], "O": [[3.716, 6.515, 2.014], [4.312, 0.801, 5.168], [9.358, 9.269, 4.641], [0.068, 0.468, 2.7], [8.009, 9.744, 1.625], [7.117, 2.549, 8.924], [3.003, 4.732, 8.098], [5.82, 8.012, 1.368], [9.807, 1.466, 0.037], [6.832, 7.313, 8.55], [1.757, 6.595, 9.327], [2.719, 4.579, 0.597], [6.068, 3.136, 3.801], [8.055, 4.462, 4.834], [0.591, 3.767, 8.777], [8.243, 1.807, 4.083], [5.276, 1.412, 1.899], [9.314, 6.129, 3.4], [8.3, 5.63, 0.94], [4.094, 2.557, 7.511], [0.033, 4.07, 1.691], [0.532, 9.093, 0.015], [2.472, 0.861, 3.376], [6.634, 9.132, 6.293], [0.303, 6.835, 1.279], [2.907, 9.927, 8.107], [2.577, 1.325, 10.105], [1.436, 7.939, 6.893], [9.557, 7.192, 8.925], [2.723, 4.296, 3.286], [3.944, 4.611, 5.641], [4.708, 8.193, 4.487], [6.64, 9.608, 3.782], [1.543, 5.348, 5.514], [9.089, 6.598, 6.073], [4.554, 7.081, 7.043], [1.981, 8.223, 3.812], [8.419, 4.522, 7.932], [4.926, 4.108, 1.78], [7.293, 2.838, 1.377], [8.267, 9.681, 9.189], [1.848, 0.011, 5.7], [5.073, 0.373, 9.226], [7.079, 7.03, 4.583]], "Si": [[9.619, 5.576, 1.911], [3.527, 0.008, 9.705], [6.267, 8.427, 4.855], [5.912, 2.896, 2.225], [2.481, 4.151, 4.941], [3.015, 5.57, 9.508], [8.381, 6.038, 4.729], [4.361, 7.547, 0.824], [7.068, 3.653, 7.67], [3.548, 4.9, 1.995], [7.346, 2.981, 4.802], [9.824, 0.058, 9.388], [5.473, 6.487, 8.213], [4.295, 4.131, 7.19], [2.784, 1.247, 4.963], [0.564, 7.475, 10.008], [1.565, 9.497, 7.227]], "Ti": [[8.414, 0.116, 3.339], [0.907, 9.567, 3.994]], "Y": [[1.209, 2.027, 1.619], [0.261, 5.535, 7.457], [5.53, 0.904, 7.005], [1.854, 2.272, 8.066], [7.711, 7.736, 0.369], [3.059, 7.106, 5.509], [4.453, 9.778, 2.868], [8.547, 8.465, 7.181], [6.861, 0.929, 0.248], [8.833, 3.651, 10.001]]}}, "structure_relaxed_by_dft": {"cubic_cell_side_angstrom": 10.191, "positions_angstrom": {"N": [[3.501, 9.008, 0.714], [6.872, 2.586, 6.344], [0.267, 0.179, 7.851], [5.75, 4.79, 7.767], [4.486, 6.462, 9.671], [2.039, 2.689, 5.51]], "O": [[3.804, 6.553, 2.034], [4.298, 0.835, 5.155], [9.36, 9.258, 4.647], [0.084, 0.403, 2.695], [8.017, 9.769, 1.624], [7.099, 2.537, 8.913], [3.018, 4.725, 8.119], [5.853, 8.062, 1.327], [9.781, 1.438, 0.058], [6.861, 7.298, 8.563], [1.805, 6.648, 9.274], [2.71, 4.663, 0.624], [6.029, 3.109, 3.811], [8.035, 4.455, 4.814], [0.578, 3.759, 8.779], [8.244, 1.811, 4.056], [5.247, 1.386, 1.905], [9.319, 6.118, 3.383], [8.34, 5.607, 0.928], [4.08, 2.557, 7.477], [0.036, 4.013, 1.725], [0.484, 9.051, 0.036], [2.459, 0.91, 3.387], [6.659, 9.094, 6.289], [0.386, 6.748, 1.263], [2.917, 9.899, 8.107], [2.555, 1.306, 10.104], [1.409, 7.977, 6.84], [9.577, 7.137, 8.933], [2.747, 4.388, 3.311], [3.941, 4.643, 5.657], [4.706, 8.208, 4.507], [6.635, 9.607, 3.784], [1.532, 5.379, 5.53], [9.054, 6.579, 6.058], [4.558, 7.102, 7.063], [1.997, 8.287, 3.786], [8.427, 4.489, 7.931], [4.912, 4.087, 1.768], [7.262, 2.812, 1.381], [8.266, 9.66, 9.179], [1.854, 0.071, 5.724], [5.048, 0.388, 9.213], [7.066, 7.019, 4.531]], "Si": [[9.648, 5.532, 1.908], [3.518, 10.185, 9.7], [6.275, 8.417, 4.841], [5.885, 2.868, 2.229], [2.479, 4.193, 4.956], [3.037, 5.596, 9.505], [8.36, 6.032, 4.698], [4.399, 7.567, 0.813], [7.071, 3.637, 7.658], [3.576, 4.947, 2.004], [7.328, 2.972, 4.781], [9.813, 0.036, 9.405], [5.495, 6.49, 8.214], [4.303, 4.133, 7.19], [2.773, 1.305, 4.965], [0.585, 7.439, 10.005], [1.569, 9.521, 7.232]], "Ti": [[8.4, 0.117, 3.334], [0.909, 9.595, 4.04]], "Y": [[1.163, 1.962, 1.638], [0.227, 5.514, 7.446], [5.516, 0.893, 6.994], [1.844, 2.274, 8.084], [7.734, 7.729, 0.387], [3.067, 7.127, 5.526], [4.403, 9.78, 2.911], [8.541, 8.44, 7.185], [6.817, 0.923, 0.25], [8.817, 3.623, 9.999]]}}, "run_times": ["a learned potential's quench at 7 K/ps in LAMMPS, 4 melts to a run, 4 runs (399 to 401 atoms): 3,886 to 4,923 s each on 4 vCPUs (AMD EPYC).", "a learned potential's quench of 6 small cells in LAMMPS (79 atoms): 286 s on 4 vCPUs (AMD EPYC).", "r²SCAN relaxation, 6 runs (79 to 81 atoms): 27 to 76 s each on 16 vCPUs (AMD EPYC).", "r²SCAN single point, 6 runs (79 to 81 atoms): 7 to 16 s each on 16 vCPUs (AMD EPYC, Intel Xeon).", "HSE06 single point, 6 runs (79 to 81 atoms): 13 to 26 s each on 16 vCPUs (AMD EPYC)."]}